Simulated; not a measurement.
{"series": "Adsorption of the methylsilanes on amorphous HfO₂ with 6.7 F per nm²", "what_changes": "the number of methyl groups", "about": "These values are gathered from the members' own records, and the series may have further members that aren't given here. A pair of members is compared in the methods that have both. The methods disagree on it if two put it in opposite orders, each by more than any stated margin, and it's otherwise too close to tell if one is within that margin. Signs are counted likewise. A percentage is null where the mean size is within the margin. Agreement between methods doesn't show that they're right.", "quantities": [{"quantity": "adsorption energy, in eV", "methods_and_checks": ["Plane-wave PAW DFT, with one adsorbate in a periodic slab's cell. A learned potential proposed the poses, r²SCAN+rVV10 relaxed the best, and the other functionals took its lowest structure, which they relaxed again on metals and left as it was elsewhere, so another form may be lower in them. Each value is for the lowest structure found in which the adsorbate stays whole, counted from the clean slab and the free adsorbate, and is negative for binding. A member that reacted in every start, or in effect in its lowest structure, is missing. Reactions weren't searched for and no barrier was calculated, so a member with no remark on a lower product may be only metastable too. Members can also differ in their cell, as each one's coverage shows, and unlike surfaces in their slab's thickness and in how fully they're ended."], "members": [{"member": "SiH4", "note": "0.8 per nm²; H partly bonded to the surface's Hf at 2.50 Å, reaching below the outermost atoms; counted from a metastable form of the clean slab; its class is unchecked against measurements", "r²SCAN+rVV10": -0.48, "rev-vdW-DF2": -0.39, "RPBE-D3": -0.44, "HSE06-D3": -0.57, "ωB97M-V": -0.53}, {"member": "SiHMe3", "note": "0.8 per nm²; H bonded to the surface's Hf at 2.18 Å, reaching below the outermost atoms; counted from a metastable form of the clean slab; its class is unchecked against measurements", "r²SCAN+rVV10": -0.87, "rev-vdW-DF2": -0.75, "RPBE-D3": -0.84, "HSE06-D3": -1.04, "ωB97M-V": -0.91}, {"member": "SiMe4", "note": "0.8 per nm²; C partly bonded to the surface's Hf at 2.94 Å, reaching below the outermost atoms; counted from a metastable form of the clean slab; its class is unchecked against measurements", "r²SCAN+rVV10": -0.67, "rev-vdW-DF2": -0.53, "RPBE-D3": -0.65, "HSE06-D3": -0.83, "ωB97M-V": -0.72}], "agreement": {"margin": 0.05, "all methods": {"on_each_member's_sign": {"agree": 3, "disagree": 0}, "on_each_pair's_order": {"agree": 3, "disagree": 0}}, "rev-vdW-DF2 against r²SCAN+rVV10": {"on_each_member's_sign": {"agree": 3, "disagree": 0}, "on_each_pair's_order": {"agree": 3, "disagree": 0}, "mean_difference": 0.117, "mean_absolute_difference_as_percent_of_the_mean_size": 17.3, "mean_absolute_difference_in_changes_between_members_as_percent_of_their_mean_size": 12.8}, "RPBE-D3 against r²SCAN+rVV10": {"on_each_member's_sign": {"agree": 3, "disagree": 0}, "on_each_pair's_order": {"agree": 3, "disagree": 0}, "mean_difference": 0.03, "mean_absolute_difference_as_percent_of_the_mean_size": 4.5, "mean_absolute_difference_in_changes_between_members_as_percent_of_their_mean_size": 5.1}, "HSE06-D3 against r²SCAN+rVV10": {"on_each_member's_sign": {"agree": 3, "disagree": 0}, "on_each_pair's_order": {"agree": 3, "disagree": 0}, "mean_difference": -0.14, "mean_absolute_difference_as_percent_of_the_mean_size": 20.8, "mean_absolute_difference_in_changes_between_members_as_percent_of_their_mean_size": 20.5}, "ωB97M-V against r²SCAN+rVV10": {"on_each_member's_sign": {"agree": 3, "disagree": 0}, "on_each_pair's_order": {"agree": 3, "disagree": 0}, "mean_difference": -0.0467, "mean_absolute_difference_as_percent_of_the_mean_size": 6.9, "mean_absolute_difference_in_changes_between_members_as_percent_of_their_mean_size": 2.6}}}]}